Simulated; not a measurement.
{"material": "R-3 La₄Ti₃O₁₂(0001) on P6₃/mmc InGaO₃(0001)", "family": "junctions of semiconductors and insulators", "design": {"substrate": "InGaO3", "film": "La4Ti3O12", "fit": 1}, "method": "One abrupt interface between two stoichiometric slabs in vacuum, at 0 K, with the film strained to the substrate. Indices are on the axes of each space group's standard setting. Each crystal was relaxed beforehand in r²SCAN+rVV10 in VASP. The learned potential PET-MAD ranked its faces and endings, and with D3 chose the arrangement, and but for magnetic metals and some other magnets set the film's thinning and inner displacements and each slab's far face, which DFT holds as they are. r²SCAN+rVV10 in our DFT code (PAW, 480 eV, dipole correction) relaxed up to 6 Å on each side of the interface, and the same atoms of each slab alone, for up to three pairs of endings. The values are those of the pair with the highest work of separation less the cost of its two cuts, which is the potential's less what the bare slabs gain in DFT. Band edges are those of the unstrained bulk crystals in HSE06, plus any spin–orbit shift from r²SCAN in VASP, lined up by the atoms' potentials in each slab's middle, and followed to the interface along any field there.", "check_against_measurements": {"summary": "The valence offsets were compared with published measurements on 103 pairs, whatever face was measured, and the conduction offsets on 40, many of them derived from measured gaps. They were 0.91 and 0.93 eV off (root mean square). Half of the valence offsets were within 0.38 eV, but 19 missed by over 1 eV, and the worst by 3.9 eV. Sorted afterwards, those with a face that is said to be made neutral by a partly filled plane, or with a warning of a field, did no better than predicting no change, and those with a gap of over 6 eV were about 1.2 eV off. The work and the dipole are unchecked. About a fifth of the library was added after this comparison: most of its magnets, ordered alloys and semimetals, every crystal of over 24 atoms, and those with Pr, Nd or a noble gas.", "properties": {"valence offset": {"bar": "missed, with a mean error in a change of 0.92 eV, against a bar of 0.35 and 1.76 for predicting no change", "least_change_taken_as_resolved": "0.95 eV"}, "conduction offset": {"bar": "missed, with a mean error in a change of 0.70 eV, against a bar of 0.35 and 1.42 for predicting no change", "least_change_taken_as_resolved": "0.95 eV"}}}, "known_limit": "Our DFT code often warns that a k-mesh, which is shifted off Γ, lacks the crystal's symmetry. For 107 bulk crystals with that warning, the HSE06 gaps were within 0.1 eV of VASP's. Its effect on the slabs is untested.", "warnings": ["Nothing tests how far the two crystals would react in time, or whether this interface could be grown. Other faces, endings or oxygen contents can give very different values."], "caution": "Some of these results are doubtful; see the notes after them.", "substrate": {"formula": "InGaO3", "space_group": "P6_3/mmc", "lattice_lengths_A": [3.322, 3.322, 12.027], "face": "(0001)", "cells_in_the_ending": 2, "outer_planes_before_relaxing": "GaO, O₂ at 2.0 Å", "on_the_relaxed_bare_face": "each element's outermost atom lies at a depth of 0.0 Å for O, 0.7 Å for Ga and 3.5 Å for In", "hse06_gap_eV": 3.3, "r2scan_rvv10_gap_without_spin_orbit_coupling_eV": 2.19, "spin_orbit_coupling_included": true, "bare_ionisation_energy_eV": 8.01, "bare_electron_affinity_eV": 4.71}, "film": {"formula": "La4Ti3O12", "space_group": "R-3", "lattice_lengths_A": [5.55, 5.55, 26.082], "face": "(0001)", "cells_in_the_ending": 1, "outer_planes_before_relaxing": "La, O₃ at 0.3 Å, Ti at 1.1 Å, LaO₃ at 2.4 Å", "on_the_relaxed_bare_face": "each element's outermost atom lies at a depth of 0.0 Å for O, 0.0 Å for La and 0.7 Å for Ti", "note": "The lattice lengths are the unstrained crystal's, and the bare levels the strained film's.", "hse06_gap_eV": 4.5, "r2scan_rvv10_gap_without_spin_orbit_coupling_eV": 3.38, "spin_orbit_coupling_included": true, "bare_ionisation_energy_eV": 6.45, "bare_electron_affinity_eV": 1.95}, "fit": "2 cells of La₄Ti₃O₁₂(0001) on 6 of InGaO₃(0001), with [1-210] along [01-10], in 57.3 Å² and 204 atoms; the film is strained by +3.7% and +3.7% in the plane and −2.3% along its normal", "values": {"valence_offset_eV": 0.38, "conduction_offset_eV": 1.58, "work_of_separation_J_per_m2": 0.92, "shortest_distance_across_A": 1.93, "interface_dipole_eV": -1.18, "alignment": "staggered (type II), with the lower conduction edge in InGaO₃ and the higher valence edge in La₄Ti₃O₁₂"}, "standard_errors": {}, "definitions": {"valence_offset_eV": "The film's valence edge less the substrate's.", "conduction_offset_eV": "The film's conduction edge less the substrate's.", "work_of_separation_J_per_m2": "The energy to part the interface into two relaxed slabs, with the film still strained.", "shortest_distance_across_A": "The shortest distance between an atom of the substrate and one of the film.", "interface_dipole_eV": "How far joining raises the film's levels against the substrate's, from where a common vacuum level puts them."}, "search": ["the learned potential PET-MAD, with D3's dispersion, relaxed 32 placings, and has a work of separation of 1.00 J/m² for this one", "InGaO₃(0001) is made neutral by a partly filled outer plane, and ends, before relaxing and in 2 cells of its face, in GaO, O₂ at 2.0 Å", "La₄Ti₃O₁₂ ends, before relaxing and in one cell of its face, in La, O₃ at 0.3 Å, Ti at 1.1 Å, LaO₃ at 2.4 Å"], "other_endings": [], "bonding": "shortest distance across 1.93 Å (O–Ga, the film's atom first); contacts within 1.17 times their covalent radii and 0.7 Å of both atoms' shortest: O–Ga 3.5 per nm² at 1.93–1.94 Å, La–O 5.2 per nm² at 2.39–2.47 Å", "structure": {"cell_A": [[-4.982, -2.877, 0.0], [4.982, -8.63, 0.0], [0.0, 0.0, 57.6]], "symbols": "Ga O O O In In O O Ga O Ga O O O In In O O Ga O Ga O O O In In O O O Ga Ga O O O In In O O Ga O Ga O O O In In O O Ga O Ga O O O In In O O O Ga Ga O O O In In O O Ga O Ga O O O In In O O Ga O Ga O O O In In O O O Ga La O O O Ti La O O O Ti O O O La Ti O O O La La O O O Ti La O O O Ti O O O La Ti O O O La La O O O Ti La O O O Ti O O O La Ti O O O La La O O O Ti La O O O Ti O O O La Ti O O O La La O O O Ti La O O O Ti O O O La Ti O O O La La O O O Ti La O O O Ti O O O La Ti O O O La", "substrate_atoms": 90, "positions_from_the_learned_potential_A": [[0.37, -7.46, 7.41], [-0.4, -5.99, 6.71], [1.62, -4.82, 9.27], [0.04, -7.65, 9.19], [3.28, -5.78, 10.23], [0.03, -5.73, 10.38], [-0.01, -3.84, 11.39], [-1.65, -6.7, 11.32], [-0.0, -3.84, 13.31], [-1.66, -8.63, 13.31], [-1.66, -6.71, 13.31], [-0.0, -5.75, 13.31], [-0.0, -3.84, 15.26], [-1.66, -6.71, 15.26], [-1.66, -8.63, 16.32], [-0.0, -5.75, 16.32], [1.66, -4.79, 17.37], [-0.0, -7.67, 17.37], [1.66, -4.79, 19.32], [-1.66, -8.63, 19.32], [-0.0, -7.67, 19.32], [-0.0, -5.75, 19.32], [1.62, -4.76, 21.32], [0.01, -7.58, 21.29], [-1.67, -8.6, 22.11], [0.03, -5.72, 22.5], [0.03, -3.81, 23.51], [-1.59, -6.84, 23.54], [3.29, -6.07, 25.57], [-1.88, -7.12, 25.42], [-1.29, -4.58, 7.41], [-2.06, -3.11, 6.71], [-0.04, -1.94, 9.27], [-1.62, -4.77, 9.19], [1.62, -2.9, 10.23], [-1.63, -2.86, 10.38], [3.31, -9.59, 11.39], [-3.31, -3.83, 11.32], [-1.66, -0.96, 13.31], [1.66, -2.88, 13.31], [-3.32, -3.84, 13.31], [-1.66, -2.88, 13.31], [-1.66, -0.96, 15.26], [-3.32, -3.84, 15.26], [1.66, -2.88, 16.32], [-1.66, -2.88, 16.32], [-0.0, -1.92, 17.37], [-1.66, -4.79, 17.37], [-0.0, -1.92, 19.32], [1.66, -2.88, 19.32], [-1.66, -4.79, 19.32], [-1.66, -2.88, 19.32], [0.02, -1.97, 21.31], [-1.69, -4.81, 21.41], [-3.31, -5.75, 22.49], [-1.62, -2.86, 22.5], [3.29, -9.36, 23.34], [-3.42, -3.74, 23.55], [-2.67, -5.4, 25.61], [-3.92, -3.92, 25.38], [-2.95, -1.71, 7.41], [1.26, -8.86, 6.71], [3.28, -7.69, 9.27], [1.7, -10.52, 9.19], [4.94, -8.65, 10.23], [1.69, -8.61, 10.38], [1.65, -6.72, 11.39], [0.01, -9.58, 11.32], [1.66, -6.71, 13.31], [0.0, 0.0, 13.31], [-0.0, -9.59, 13.31], [1.66, -8.63, 13.31], [1.66, -6.71, 15.26], [-0.0, -9.59, 15.26], [0.0, 0.0, 16.32], [1.66, -8.63, 16.32], [3.32, -7.67, 17.37], [1.66, -10.55, 17.37], [3.32, -7.67, 19.32], [0.0, 0.0, 19.32], [1.66, -10.55, 19.32], [1.66, -8.63, 19.32], [3.3, -7.68, 21.18], [-3.25, -1.97, 21.28], [0.0, -0.03, 22.11], [1.61, -8.67, 22.22], [1.88, -6.87, 23.38], [-0.14, -9.67, 23.21], [4.58, -8.53, 25.52], [3.51, -7.51, 24.36], [2.01, -10.27, 50.87], [-3.04, -5.03, 50.89], [-0.89, -2.78, 50.88], [-0.01, -0.01, 50.88], [0.35, -1.64, 50.14], [3.67, -7.4, 49.06], [-1.39, -1.22, 48.81], [-3.41, -3.27, 48.81], [0.84, -9.12, 48.83], [2.0, -10.28, 47.67], [0.36, -10.69, 46.66], [2.45, -8.71, 46.62], [-1.82, -2.87, 46.66], [0.34, -1.65, 46.58], [3.67, -7.4, 45.39], [-2.99, -4.1, 44.62], [-0.13, -3.3, 44.61], [4.16, -9.06, 44.62], [2.01, -10.28, 44.33], [0.35, -1.64, 42.66], [0.36, -10.7, 42.36], [2.48, -8.63, 42.37], [-1.79, -2.87, 42.36], [-1.31, -4.52, 41.59], [2.01, -10.28, 40.41], [-2.99, -4.15, 40.3], [-0.15, -3.27, 40.3], [4.19, -9.05, 40.31], [0.35, -1.65, 39.24], [-1.3, -2.03, 38.19], [-4.15, -2.93, 38.18], [1.5, -2.89, 38.19], [-1.32, -4.53, 38.08], [2.01, -10.28, 36.9], [0.33, -9.85, 36.13], [3.19, -9.05, 36.12], [-2.49, -3.3, 36.12], [0.35, -1.65, 35.83], [3.67, -7.4, 34.16], [-1.3, -2.07, 33.87], [-4.16, -2.88, 33.87], [1.53, -2.87, 33.87], [2.01, -10.27, 33.1], [0.35, -1.66, 31.94], [0.41, -9.91, 31.77], [3.24, -9.06, 31.82], [-2.41, -3.42, 31.93], [-1.3, -4.53, 30.77], [-2.82, -4.78, 29.6], [-0.74, -2.8, 29.94], [4.85, -8.58, 29.61], [2.02, -10.23, 29.55], [0.26, -1.75, 28.44], [-1.34, -1.52, 27.72], [-3.6, -3.54, 27.27], [0.9, -8.99, 27.72], [-1.38, -4.5, 27.44], [2.01, -4.52, 50.87], [1.95, -7.91, 50.89], [-0.89, -8.53, 50.88], [-0.01, -5.76, 50.88], [0.35, -7.4, 50.14], [-1.31, -4.52, 49.06], [-1.39, -6.97, 48.81], [1.57, -6.14, 48.81], [0.84, -3.37, 48.83], [2.0, -4.53, 47.67], [0.36, -4.93, 46.66], [-2.53, -5.83, 46.62], [3.16, -5.75, 46.66], [0.34, -7.4, 46.58], [-1.31, -4.53, 45.39], [1.99, -6.98, 44.62], [-0.13, -9.05, 44.61], [-0.83, -6.18, 44.62], [2.01, -4.52, 44.33], [0.35, -7.4, 42.66], [0.36, -4.95, 42.36], [-2.5, -5.75, 42.37], [3.19, -5.74, 42.36], [3.67, -7.4, 41.59], [2.01, -4.52, 40.41], [1.99, -7.02, 40.3], [-0.15, -9.02, 40.3], [-0.8, -6.17, 40.31], [0.35, -7.4, 39.24], [-1.3, -7.78, 38.19], [0.84, -5.8, 38.18], [1.5, -8.64, 38.19], [3.67, -7.4, 38.08], [2.01, -4.53, 36.9], [0.33, -4.1, 36.13], [-1.79, -6.18, 36.12], [2.5, -6.18, 36.12], [0.35, -7.4, 35.83], [-1.31, -4.52, 34.16], [-1.3, -7.82, 33.87], [0.82, -5.75, 33.87], [1.53, -8.62, 33.87], [2.01, -4.52, 33.1], [0.37, -7.41, 31.92], [0.5, -4.23, 31.75], [-1.75, -6.13, 31.82], [2.61, -6.27, 31.93], [3.67, -7.38, 30.77], [1.98, -7.8, 29.85], [-0.92, -8.67, 29.67], [-0.23, -5.74, 29.59], [1.96, -4.54, 29.51], [0.45, -7.35, 28.34], [-1.03, -6.86, 27.19], [1.7, -6.22, 27.79], [0.72, -3.4, 27.81], [3.84, -7.41, 27.45]], "relaxed_positions_A": [[0.37, -7.46, 7.41], [-0.4, -5.99, 6.71], [1.62, -4.82, 9.27], [0.04, -7.65, 9.19], [3.28, -5.78, 10.23], [0.03, -5.73, 10.38], [-0.01, -3.84, 11.39], [-1.65, -6.7, 11.32], [0.0, -3.84, 13.31], [-1.66, -8.63, 13.31], [-1.66, -6.71, 13.31], [0.0, -5.75, 13.31], [0.0, -3.84, 15.26], [-1.66, -6.71, 15.26], [-1.66, -8.63, 16.32], [0.0, -5.75, 16.32], [1.66, -4.79, 17.37], [0.0, -7.67, 17.37], [1.66, -4.79, 19.32], [-1.66, -8.63, 19.32], [0.0, -7.67, 19.32], [0.0, -5.75, 19.32], [1.63, -4.76, 21.31], [0.02, -7.58, 21.28], [-1.67, -8.59, 22.11], [0.03, -5.72, 22.5], [0.03, -3.82, 23.48], [-1.58, -6.83, 23.53], [3.3, -6.04, 25.58], [-1.86, -7.08, 25.44], [-1.29, -4.58, 7.41], [-2.06, -3.11, 6.71], [-0.04, -1.94, 9.27], [-1.62, -4.77, 9.19], [1.62, -2.9, 10.23], [-1.63, -2.86, 10.38], [3.31, -9.59, 11.39], [-3.31, -3.83, 11.32], [-1.66, -0.96, 13.31], [1.66, -2.88, 13.31], [-3.32, -3.84, 13.31], [-1.66, -2.88, 13.31], [-1.66, -0.96, 15.26], [-3.32, -3.84, 15.26], [1.66, -2.88, 16.32], [-1.66, -2.88, 16.32], [0.0, -1.92, 17.37], [-1.66, -4.79, 17.37], [0.0, -1.92, 19.32], [1.66, -2.88, 19.32], [-1.66, -4.79, 19.32], [-1.66, -2.88, 19.32], [0.03, -1.98, 21.29], [-1.69, -4.81, 21.39], [-3.31, -5.75, 22.51], [-1.63, -2.85, 22.49], [3.3, -9.41, 23.32], [-3.43, -3.73, 23.54], [-2.67, -5.37, 25.58], [-3.91, -3.9, 25.39], [-2.95, -1.71, 7.41], [1.26, -8.86, 6.71], [3.28, -7.69, 9.27], [1.7, -10.52, 9.19], [4.94, -8.65, 10.23], [1.69, -8.61, 10.38], [1.65, -6.72, 11.39], [0.01, -9.58, 11.32], [1.66, -6.71, 13.31], [0.0, 0.0, 13.31], [0.0, -9.59, 13.31], [1.66, -8.63, 13.31], [1.66, -6.71, 15.26], [0.0, -9.59, 15.26], [0.0, 0.0, 16.32], [1.66, -8.63, 16.32], [3.32, -7.67, 17.37], [1.66, -10.55, 17.37], [3.32, -7.67, 19.32], [0.0, 0.0, 19.32], [1.66, -10.55, 19.32], [1.66, -8.63, 19.32], [3.3, -7.67, 21.17], [-3.27, -1.97, 21.27], [-0.0, -0.04, 22.13], [1.62, -8.67, 22.24], [1.9, -6.87, 23.39], [-0.13, -9.66, 23.2], [4.57, -8.52, 25.5], [3.53, -7.45, 24.38], [2.0, -10.27, 50.88], [-3.05, -5.03, 50.9], [-0.9, -2.77, 50.89], [-0.02, -0.0, 50.9], [0.34, -1.64, 50.16], [3.66, -7.39, 49.08], [-1.4, -1.21, 48.83], [-3.42, -3.26, 48.82], [0.83, -9.12, 48.84], [1.99, -10.28, 47.69], [0.35, -10.68, 46.68], [2.44, -8.7, 46.64], [-1.83, -2.87, 46.67], [0.33, -1.64, 46.59], [3.66, -7.4, 45.4], [-3.0, -4.1, 44.64], [-0.14, -3.29, 44.62], [4.15, -9.05, 44.63], [2.0, -10.27, 44.34], [0.34, -1.64, 42.67], [0.35, -10.69, 42.37], [2.47, -8.63, 42.38], [-1.8, -2.86, 42.38], [-1.32, -4.51, 41.61], [2.0, -10.27, 40.42], [-3.0, -4.14, 40.32], [-0.16, -3.26, 40.31], [4.18, -9.04, 40.32], [0.34, -1.64, 39.26], [-1.31, -2.02, 38.2], [-4.15, -2.92, 38.19], [1.49, -2.88, 38.2], [-1.33, -4.52, 38.09], [2.0, -10.28, 36.91], [0.32, -9.85, 36.14], [3.18, -9.05, 36.13], [-2.5, -3.3, 36.14], [0.34, -1.64, 35.85], [3.66, -7.39, 34.17], [-1.31, -2.07, 33.88], [-4.17, -2.87, 33.88], [1.52, -2.86, 33.88], [2.0, -10.27, 33.11], [0.34, -1.66, 31.95], [0.37, -9.9, 31.79], [3.22, -9.05, 31.82], [-2.43, -3.39, 31.9], [-1.32, -4.52, 30.8], [-2.84, -4.78, 29.6], [-0.76, -2.81, 29.91], [4.84, -8.57, 29.61], [2.01, -10.23, 29.58], [0.25, -1.74, 28.45], [-1.35, -1.48, 27.72], [-3.62, -3.53, 27.26], [0.86, -8.99, 27.71], [-1.38, -4.48, 27.5], [2.0, -4.52, 50.88], [1.94, -7.9, 50.9], [-0.9, -8.53, 50.89], [-0.02, -5.76, 50.9], [0.34, -7.39, 50.16], [-1.32, -4.52, 49.08], [-1.4, -6.97, 48.83], [1.56, -6.14, 48.82], [0.83, -3.37, 48.84], [1.99, -4.52, 47.69], [0.35, -4.93, 46.68], [-2.54, -5.83, 46.64], [3.15, -5.74, 46.67], [0.33, -7.4, 46.59], [-1.32, -4.52, 45.4], [1.98, -6.97, 44.64], [-0.14, -9.05, 44.62], [-0.84, -6.18, 44.63], [2.0, -4.52, 44.34], [0.34, -7.39, 42.67], [0.35, -4.94, 42.37], [-2.51, -5.75, 42.38], [3.18, -5.74, 42.38], [3.66, -7.39, 41.61], [2.0, -4.52, 40.42], [1.98, -7.02, 40.32], [-0.16, -9.01, 40.31], [-0.81, -6.17, 40.32], [0.34, -7.4, 39.26], [-1.31, -7.77, 38.2], [0.83, -5.8, 38.19], [1.49, -8.64, 38.2], [3.66, -7.4, 38.09], [2.0, -4.52, 36.91], [0.32, -4.1, 36.14], [-1.8, -6.17, 36.13], [2.49, -6.18, 36.14], [0.34, -7.4, 35.85], [-1.32, -4.51, 34.17], [-1.31, -7.82, 33.88], [0.81, -5.75, 33.88], [1.52, -8.62, 33.88], [2.0, -4.51, 33.11], [0.36, -7.4, 31.93], [0.44, -4.23, 31.77], [-1.79, -6.13, 31.81], [2.58, -6.24, 31.91], [3.65, -7.37, 30.78], [1.96, -7.81, 29.84], [-0.94, -8.67, 29.67], [-0.24, -5.73, 29.59], [1.95, -4.53, 29.54], [0.45, -7.34, 28.35], [-1.03, -6.82, 27.18], [1.71, -6.22, 27.8], [0.7, -3.39, 27.79], [3.82, -7.43, 27.49]], "largest_force_eV_per_A": 0.051}, "notes_on_the_results": {"warnings": ["InGaO₃'s bare levels, and so the dipole, are those of its partly filled plane, and may be far from a real surface's. So may the line-up, where the crystals hardly bond.", "In the slab of La₄Ti₃O₁₂, the elements' potentials have shifted from the bulk's by amounts that differ by 0.30 eV, and their mean places its edges.", "The joined cell has rearranged, moving an atom of Ga in InGaO₃ by 1.9 Å, and another search could end elsewhere."]}, "run_times": ["structure search with the learned potential PET-MAD and D3 (204 atoms): 1,340 s on 16 vCPUs (AMD EPYC).", "r²SCAN+rVV10 potentials and edges of a bulk crystal in our DFT code, 2 runs (10 to 19 atoms): 6 to 8 s each on 16 vCPUs (AMD EPYC).", "HSE06 band edges of a bulk crystal in our DFT code (10 atoms): 8 s on 16 vCPUs (AMD EPYC).", "HSE06 band edges of a bulk crystal in our DFT code (19 atoms): 15 s on 60 vCPUs (AMD EPYC).", "r²SCAN+rVV10 relaxation of a slab in our DFT code, 3 runs (90 to 204 atoms): 143 to 1,513 s each on 16 vCPUs (Intel Xeon).", "r²SCAN+rVV10 single point of a slab in our DFT code, 3 runs (90 to 204 atoms): 36 to 246 s each on 16 vCPUs (AMD EPYC, Intel Xeon)."]}